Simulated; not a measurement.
{"formula": "Ba3PdAl10O20", "space_group": "C2/m", "property": "phonon spectrum", "method": {"name": "harmonic phonons by finite displacements in r²SCAN", "program": "The DFT code for the forces and phonopy 4.13 for the interpolation, with our own scripts for the force constants and sums", "known_error": "In our tests of r²SCAN on insulators without moments, the highest optical frequency at Γ, without any longitudinal shift, was typically 1.3% from the measured one (91 crystals) and the entropy at 298 K 1.2% (62), with nine in ten within about 6 and 4%, but one soft polar mode was 30% too low."}, "notes": ["The force constants are from frozen waves at 9 distinct wavevectors, on a superlattice that is at least 19 Å across.", "The LO–TO splitting is from Born charges and ε∞ found by perturbation theory with r²SCAN.", "The optical frequencies at Γ are without the shift of the longitudinal modes.", "The sums over the modes are given whether or not the crystal survives to each temperature, and leave out anharmonicity and thermal expansion.", "An instability between the calculated wavevectors could be missed, as could a weak one to a uniform strain.", "The Debye temperature is that of a Debye spectrum with the same mean frequency, and can lie far from the usual one, which rests on the sound waves.", "The dispersion's lines are in the reciprocal axes of the conventional cell, and run from Γ up to the wave that doubles the primitive cell. A point with * is interpolated, which is least sure for the lowest branches, and can make a real mode imaginary. At ζ = 0 the longitudinal modes have their shift for that direction. Only the lowest and the highest modes are listed, and … stands for the rest.", "Wavevectors q are in the reciprocal axes of the conventional cell.", "The remaining notes are on the crystal's structure and ground state.", "In our tests on compounds of Rh, Ir, Pd, Pt or Au with oxygen or a halogen, the gap in r²SCAN was typically 30 to 50% narrower than HSE06's, which may itself be too wide."], "values": {"has_imaginary_modes": false, "highest_frequency_cm-1": 989, "optical_frequencies_at_gamma_cm-1": [68, 73, 79, 80, 85, 101, 107, 120, 135, 149, 152, 154, 165, 174, 177, 183, 183, 195, 207, 213, 213, 217, 229, 239, 242, 265, 269, 272, 277, 279, 280, 300, 302, 305, 330, 330, 337, 347, 349, 357, 359, 362, 364, 369, 374, 380, 395, 398, 404, 405, 421, 433, 437, 438, 451, 458, 486, 495, 501, 512, 524, 525, 532, 539, 552, 573, 574, 579, 580, 593, 603, 631, 631, 637, 644, 651, 664, 665, 684, 697, 702, 709, 713, 724, 726, 757, 763, 768, 804, 817, 824, 834, 836, 847, 853, 892, 912, 935, 939], "highest_longitudinal_frequency_at_gamma_cm-1": 985, "frequencies_at_zone_boundary_cm-1": {"q = (1, 0, 1/2)": [48, 64, 78, 80, 82, 85, 97, 109, 122, 130, 137, 153, 155, 158, 158, 174, 182, 184, 186, 194, 195, 204, 210, 220, 232, 236, 241, 244, 257, 271, 274, 277, 279, 281, 293, 297, 301, 309, 313, 317, 317, 329, 337, 346, 347, 361, 372, 376, 381, 389, 402, 414, 415, 419, 433, 437, 438, 445, 449, 451, 462, 482, 505, 513, 518, 518, 531, 557, 577, 581, 587, 608, 624, 625, 631, 645, 651, 656, 668, 672, 678, 688, 694, 705, 722, 723, 730, 753, 760, 770, 784, 786, 819, 823, 840, 842, 874, 878, 906, 910, 920, 925], "q = (1, 0, 0)": [48, 59, 68, 72, 75, 78, 87, 95, 97, 112, 116, 122, 129, 139, 139, 156, 163, 172, 180, 182, 200, 208, 209, 225, 229, 240, 241, 257, 268, 273, 273, 280, 284, 285, 287, 302, 321, 327, 330, 336, 337, 344, 351, 352, 362, 363, 373, 376, 379, 383, 414, 415, 422, 422, 431, 438, 440, 446, 458, 494, 501, 502, 505, 530, 532, 534, 535, 552, 573, 578, 582, 594, 599, 603, 616, 639, 645, 649, 651, 655, 676, 698, 704, 706, 707, 709, 718, 730, 759, 763, 802, 805, 817, 822, 827, 834, 864, 876, 893, 901, 923, 989], "q = (1/2, 1/2, 1/2)": [55, 69, 71, 81, 82, 84, 104, 112, 120, 136, 142, 147, 154, 155, 168, 170, 174, 180, 197, 199, 201, 205, 209, 220, 226, 230, 239, 241, 263, 268, 276, 276, 284, 286, 296, 300, 305, 306, 311, 318, 320, 329, 336, 342, 352, 355, 371, 372, 376, 381, 398, 401, 418, 418, 430, 434, 439, 444, 444, 468, 474, 482, 507, 512, 519, 528, 545, 557, 567, 572, 584, 603, 615, 621, 649, 650, 654, 657, 662, 665, 680, 687, 699, 705, 722, 725, 740, 740, 763, 774, 781, 781, 822, 823, 841, 842, 873, 876, 905, 911, 917, 928], "q = (1/2, 1/2, 0)": [57, 59, 62, 64, 70, 80, 89, 93, 104, 112, 122, 128, 135, 142, 145, 160, 164, 173, 180, 185, 188, 209, 210, 217, 230, 231, 247, 251, 257, 268, 274, 279, 288, 292, 295, 306, 310, 321, 330, 331, 343, 351, 352, 354, 360, 364, 377, 378, 382, 391, 402, 403, 421, 424, 432, 435, 445, 448, 464, 486, 497, 509, 513, 526, 527, 539, 544, 544, 571, 577, 582, 583, 601, 609, 622, 638, 643, 649, 651, 662, 674, 682, 703, 706, 709, 714, 726, 727, 764, 767, 780, 802, 823, 824, 841, 844, 857, 868, 898, 898, 951, 960], "q = (0, 0, 1/2)": [65, 65, 69, 80, 82, 82, 108, 116, 122, 131, 139, 146, 154, 160, 162, 169, 177, 180, 185, 187, 189, 198, 204, 230, 244, 246, 248, 250, 254, 259, 275, 278, 283, 292, 299, 299, 304, 307, 318, 319, 324, 326, 327, 338, 348, 360, 370, 373, 382, 389, 391, 402, 412, 413, 429, 429, 432, 444, 461, 462, 465, 484, 504, 520, 520, 528, 551, 557, 559, 574, 588, 597, 614, 629, 639, 655, 655, 658, 662, 664, 674, 680, 701, 715, 718, 726, 737, 757, 758, 771, 780, 783, 817, 821, 839, 850, 870, 872, 906, 913, 921, 925]}, "dispersion_cm-1": {"(ζ, 0, 0)": {"ζ = 0": [0, 0, 0, 68, 73, 79, 80, 89, 101, 107, 120, 140, 149, 154, 163, 165, 174, "…", 853, 892, 912, 939, 986], "ζ = 1/2*": [41, 41, 57, 66, 74, 81, 82, 89, 99, 105, 127, 130, 138, 138, 144, "…", 862, 892, 908, 932, 988], "ζ = 1": [48, 59, 68, 72, 75, 78, 87, 95, 97, 112, 116, 122, 129, 139, 139, "…", 876, 893, 901, 923, 989]}, "(0, ζ, 0)": {"ζ = 0": [0, 0, 0, 68, 73, 79, 80, 85, 107, 120, 120, 135, 152, 152, 154, 166, 174, "…", 892, 902, 912, 935, 940], "ζ = 1/2*": [52, 58, 64, 68, 71, 79, 86, 89, 105, 105, 117, 133, 138, 140, 149, "…", 893, 896, 899, 929, 966], "ζ = 1": [48, 59, 68, 72, 75, 78, 87, 95, 97, 112, 116, 122, 129, 139, 139, "…", 876, 893, 901, 923, 989]}, "(0, 0, ζ)": {"ζ = 0": [0, 0, 0, 68, 73, 79, 80, 97, 101, 107, 120, 135, 149, 154, 164, 165, 174, "…", 884, 892, 912, 939, 944], "ζ = 1/4": [62, 63, 70, 73, 73, 80, 95, 109, 109, 125, 125, 140, 151, 153, 156, "…", 878, 895, 913, 930, 938], "ζ = 1/2": [65, 65, 69, 80, 81, 82, 108, 117, 122, 131, 139, 146, 154, 160, 162, "…", 872, 906, 913, 921, 925]}}, "density_of_states": {"bin_width_cm-1": 50, "percent_of_modes": [0, 7, 6, 7, 7, 7, 8, 8, 6, 4, 6, 5, 4, 6, 5, 3, 5, 3, 3, 0]}, "mean_frequency_cm-1": 439, "mean_frequency_by_element_cm-1": {"Ba": 99, "Pd": 290, "Al": 465, "O": 485}, "debye_temperature_of_the_mean_frequency_K": 843, "widest_gap_cm-1": 0, "zero_point_energy_meV_per_atom": 81.7, "vibrational_free_energy_meV_per_atom": {"50 K": 82, "100 K": 80, "200 K": 73, "298 K": 60, "600 K": -15, "1000 K": -166}, "vibrational_entropy_J_per_K_mol_atoms": {"50 K": 1.1, "100 K": 3.8, "200 K": 10.2, "298 K": 16.2, "600 K": 30.2, "1000 K": 42.1}, "isochoric_heat_capacity_J_per_K_mol_atoms": {"50 K": 2.3, "100 K": 6.1, "200 K": 12.8, "298 K": 17.1, "600 K": 22.3, "1000 K": 23.9}, "isochoric_specific_heat_at_298_K_J_per_g_K": 0.524, "mean_on_site_force_constant_N_per_m": {"Ba": 102, "Pd": 735, "Al": 417, "O": 275}, "rms_displacement_along_one_axis_at_298_K_Å": {"Ba": 0.09, "Pd": 0.052, "Al": 0.064, "O": 0.082}, "rms_displacement_along_one_axis_at_0_K_Å": {"Ba": 0.038, "Pd": 0.028, "Al": 0.043, "O": 0.055}, "rms_displacement_by_axis_at_298_K_Å": {"Ba": {"a": 0.082, "b": 0.097, "c": 0.098}, "Pd": {"a": 0.058, "b": 0.052, "c": 0.047}, "Al": {"a": 0.067, "b": 0.064, "c": 0.062}, "O": {"a": 0.085, "b": 0.079, "c": 0.082}}}, "structure": {"cell": {"a": 15.597, "b": 11.328, "c": 5.031, "beta": 107.85}, "sites": [["Ba", "2a", 0, 0, 0], ["Ba", "4i", 0.2773, 0, 0.2553], ["Pd", "2b", 0, 0.5, 0], ["Al", "4h", 0, 0.3651, 0.5], ["Al", "8j", 0.1357, 0.287, 0.1647], ["Al", "8j", 0.147, 0.14, 0.6605], ["O", "4i", 0.1066, 0, 0.5331], ["O", "4i", 0.436, 0, 0.5967], ["O", "8j", 0.0702, 0.3753, 0.8817], ["O", "8j", 0.0855, 0.2553, 0.4344], ["O", "8j", 0.138, 0.1518, 0.999], ["O", "8j", 0.2387, 0.3563, 0.3085]], "relaxed_in": "r²SCAN", "starting_structure": "a guess, made by putting other elements into another crystal's structure, and relaxing or resizing it with learned potentials"}, "ground_state": {"method": "r²SCAN", "program": "dft", "energy_above_hull_meV_per_atom": 0, "magnetic_order": "none"}, "notes_on_the_results": {"notes": ["The zone's boundary is listed only where a wave doubles the cell. The softest mode there has 80% of its kinetic energy on Ba and 17% on O, and moves the atoms mostly along c. Ba moves furthest.", "The spectrum has no gap wider than 6 cm⁻¹."]}, "run_times": {"this_property": ["r²SCAN single point, 359 runs: from 11 s (34 atoms, 64 k-points) to 4.2 min (136 atoms, 16 k-points) on 16 vCPUs, summing to 7.9 h.", "r²SCAN DFPT permittivity and Born charges with their ground state (34 atoms, 40 k-points, further k-points of its own for the field's response): 58 s on 16 vCPUs (Intel Xeon).", "phonopy, phonon spectrum and thermal properties from given force constants (34 atoms): 34 s on 4 vCPUs (Intel Xeon).", "phonopy, phonon density of states from given force constants (34 atoms): 13 s on 4 vCPUs (Intel Xeon).", "phonopy, phonon dispersion from given force constants (34 atoms): 3 s on 4 vCPUs (Intel Xeon).", "Together these used 127 vCPU-hours."]}}